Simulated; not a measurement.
{"material": "C2/m As₂Te₃(201) on F-43m GaSb(110)", "family": "junctions of semiconductors and insulators", "design": {"substrate": "GaSb", "film": "As2Te3", "fit": 1}, "method": "One abrupt interface between two stoichiometric slabs in vacuum, at 0 K, with the film strained to the substrate. Indices are on the axes of each space group's standard setting. Each crystal was relaxed beforehand in r²SCAN+rVV10 in VASP. The learned potential PET-MAD ranked its faces and endings, and with D3 chose the arrangement, and but for magnetic metals and some other magnets set the film's thinning and inner displacements and each slab's far face, which DFT holds as they are. r²SCAN+rVV10 in our DFT code (PAW, 480 eV, dipole correction) relaxed up to 6 Å on each side of the interface, and the same atoms of each slab alone, for up to three pairs of endings. The values are those of the pair with the highest work of separation less the cost of its two cuts, which is the potential's less what the bare slabs gain in DFT. Band edges are those of the unstrained bulk crystals in HSE06, plus any spin–orbit shift from r²SCAN in VASP, lined up by the atoms' potentials in each slab's middle, and followed to the interface along any field there.", "check_against_measurements": {"summary": "The valence offsets were compared with published measurements on 103 pairs, whatever face was measured, and the conduction offsets on 40, many of them derived from measured gaps. They were 0.91 and 0.93 eV off (root mean square). Half of the valence offsets were within 0.38 eV, but 19 missed by over 1 eV, and the worst by 3.9 eV. Sorted afterwards, those with a face that is said to be made neutral by a partly filled plane, or with a warning of a field, did no better than predicting no change, and those with a gap of over 6 eV were about 1.2 eV off. The work and the dipole are unchecked. About a fifth of the library was added after this comparison: most of its magnets, ordered alloys and semimetals, every crystal of over 24 atoms, and those with Pr, Nd or a noble gas.", "properties": {"valence offset": {"bar": "missed, with a mean error in a change of 0.92 eV, against a bar of 0.35 and 1.76 for predicting no change", "least_change_taken_as_resolved": "0.95 eV"}, "conduction offset": {"bar": "missed, with a mean error in a change of 0.70 eV, against a bar of 0.35 and 1.42 for predicting no change", "least_change_taken_as_resolved": "0.95 eV"}}}, "known_limit": "Our DFT code often warns that a k-mesh, which is shifted off Γ, lacks the crystal's symmetry. For 107 bulk crystals with that warning, the HSE06 gaps were within 0.1 eV of VASP's. Its effect on the slabs is untested.", "warnings": ["Spin–orbit coupling may close or invert As₂Te₃'s gap, which these edges don't allow for, so they may be out by a few tenths of an eV.", "Nothing tests how far the two crystals would react in time, or whether this interface could be grown. Other faces, endings or oxygen contents can give very different values."], "substrate": {"formula": "GaSb", "space_group": "F-43m", "lattice_lengths_A": [6.11, 6.11, 6.11], "face": "(110)", "cells_in_the_ending": 1, "outer_planes_before_relaxing": "GaSb, GaSb at 2.2 Å", "on_the_relaxed_bare_face": "each element's outermost atom lies at a depth of 0.0 Å for Sb and 0.8 Å for Ga", "hse06_gap_eV": 0.61, "r2scan_rvv10_gap_without_spin_orbit_coupling_eV": 0.49, "spin_orbit_coupling_included": true, "bare_ionisation_energy_eV": 4.56, "bare_electron_affinity_eV": 3.95}, "film": {"formula": "As2Te3", "space_group": "C2/m", "lattice_lengths_A": [14.653, 4.022, 10.022], "face": "(201)", "cells_in_the_ending": 1, "outer_planes_before_relaxing": "Te, Te at 0.6 Å, AsTe at 1.3 Å, As at 1.9 Å", "on_the_relaxed_bare_face": "each element's outermost atom lies at a depth of 0.0 Å for Te and 1.4 Å for As", "note": "The lattice lengths are the unstrained crystal's, and the bare levels the strained film's.", "hse06_gap_eV": 0.67, "r2scan_rvv10_gap_without_spin_orbit_coupling_eV": 0.57, "spin_orbit_coupling_included": true, "bare_ionisation_energy_eV": 5.01, "bare_electron_affinity_eV": 4.34}, "fit": "3 cells of As₂Te₃(201) on 6 of GaSb(110), with [010] along [001], in 158.4 Å² and 252 atoms; the film is strained by +1.3% and +0.6% in the plane and −0.6% along its normal", "values": {"valence_offset_eV": -0.53, "conduction_offset_eV": -0.48, "work_of_separation_J_per_m2": 0.3, "shortest_distance_across_A": 2.73, "interface_dipole_eV": -0.08, "alignment": "staggered (type II), with the lower conduction edge in As₂Te₃ and the higher valence edge in GaSb"}, "standard_errors": {}, "definitions": {"valence_offset_eV": "The film's valence edge less the substrate's.", "conduction_offset_eV": "The film's conduction edge less the substrate's.", "work_of_separation_J_per_m2": "The energy to part the interface into two relaxed slabs, with the film still strained.", "shortest_distance_across_A": "The shortest distance between an atom of the substrate and one of the film.", "interface_dipole_eV": "How far joining raises the film's levels against the substrate's, from where a common vacuum level puts them."}, "search": ["the learned potential PET-MAD, with D3's dispersion, relaxed 32 placings, and has a work of separation of 0.30 J/m² for this one", "GaSb ends, before relaxing and in one cell of its face, in GaSb, GaSb at 2.2 Å", "As₂Te₃ ends, before relaxing and in one cell of its face, in Te, Te at 0.6 Å, AsTe at 1.3 Å, As at 1.9 Å"], "other_endings": [], "bonding": "shortest distance across 2.73 Å (Te–Ga, the film's atom first); contacts within 1.17 times their covalent radii and 0.7 Å of both atoms' shortest: Te–Ga 1.9 per nm² at 2.73–2.78 Å, Te–Sb 0.6 per nm² at 2.80 Å", "structure": {"cell_A": [[0.0, 12.219, 0.0], [-12.961, -6.11, 0.0], [0.0, 0.0, 60.48]], "symbols": "Ga Sb Ga Sb Ga Sb Ga Sb Ga Sb Ga Sb Ga Sb Ga Sb Ga Sb Ga Sb Ga Sb Ga Sb Ga Sb Ga Sb Ga Sb Ga Sb Ga Sb Ga Sb Ga Sb Ga Sb Ga Sb Ga Sb Ga Sb Ga Sb Ga Sb Ga Sb Ga Sb Ga Sb Ga Sb Ga Sb Ga Sb Ga Sb Ga Sb Ga Sb Ga Sb Ga Sb Ga Sb Ga Sb Ga Sb Ga Sb Ga Sb Ga Sb Ga Sb Ga Sb Ga Sb Ga Sb Ga Sb Ga Sb Ga Sb Ga Sb Ga Sb Ga Sb Ga Sb Ga Sb Ga Sb Ga Sb Ga Sb Ga Sb Ga Sb Ga Sb Ga Sb Ga Sb Ga Sb Ga Sb Ga Sb Ga Sb Te Te As Te As As Te As Te Te Te Te As Te As As Te As Te Te Te Te As Te As As Te As Te Te Te Te As Te As As Te As Te Te Te Te As Te As As Te As Te Te Te Te As Te As As Te As Te Te Te Te As Te As As Te As Te Te Te Te As Te As As Te As Te Te Te Te As Te As As Te As Te Te Te Te As Te As As Te As Te Te Te Te As Te As As Te As Te Te Te Te As Te As As Te As Te Te", "substrate_atoms": 132, "positions_from_the_learned_potential_A": [[-4.33, 0.46, 8.36], [-6.49, 1.74, 7.58], [-6.48, 3.03, 9.92], [-4.32, 4.57, 10.04], [-8.64, 0.01, 12.19], [-6.48, 1.55, 12.15], [-6.48, 3.05, 14.33], [-8.64, 4.58, 14.33], [-8.64, -0.0, 16.49], [-6.48, 1.53, 16.49], [-6.48, 3.05, 18.65], [-8.64, 4.58, 18.65], [-8.64, -0.0, 20.81], [-6.48, 1.53, 20.81], [-6.48, 3.05, 22.97], [-8.64, 4.58, 22.97], [-8.63, -0.01, 25.15], [-6.47, 1.5, 25.13], [-6.47, 2.95, 27.34], [-8.61, 4.49, 27.15], [-8.66, 0.43, 29.19], [-6.47, 1.81, 29.74], [-4.33, 6.57, 8.36], [-6.49, 7.85, 7.58], [-6.48, 9.14, 9.92], [-4.32, -1.54, 10.04], [-8.64, 6.12, 12.19], [-6.48, 7.66, 12.15], [-6.48, 9.16, 14.33], [-8.64, -1.53, 14.33], [-8.64, 6.11, 16.49], [-6.48, 7.64, 16.49], [-6.48, 9.16, 18.65], [-8.64, -1.53, 18.65], [-8.64, 6.11, 20.81], [-6.48, 7.64, 20.81], [-6.48, 9.16, 22.97], [-8.64, -1.53, 22.97], [-8.61, 6.13, 25.11], [-6.48, 7.68, 25.17], [-6.51, 9.04, 27.48], [-8.58, -1.48, 27.37], [-8.46, 5.94, 29.3], [-6.46, 7.63, 29.76], [-0.01, 0.46, 8.36], [-2.17, 1.74, 7.58], [-2.16, 3.03, 9.92], [-12.96, -1.54, 10.04], [-4.32, 0.01, 12.19], [-2.16, 1.55, 12.15], [-2.16, 3.05, 14.33], [-4.32, 4.58, 14.33], [-4.32, -0.0, 16.49], [-2.16, 1.53, 16.49], [-2.16, 3.05, 18.65], [-4.32, 4.58, 18.65], [-4.32, -0.0, 20.81], [-2.16, 1.53, 20.81], [-2.16, 3.05, 22.97], [-4.32, 4.58, 22.97], [-4.34, -0.06, 25.16], [-2.18, 1.5, 25.11], [-2.17, 2.95, 27.31], [-4.31, 4.5, 27.17], [-4.36, 0.45, 29.02], [-2.24, 1.84, 29.7], [-0.01, 6.57, 8.36], [-2.17, 7.85, 7.58], [-2.16, 9.14, 9.92], [-12.96, 4.57, 10.04], [-4.32, 6.12, 12.19], [-2.16, 7.66, 12.15], [-2.16, 9.16, 14.33], [-4.32, -1.53, 14.33], [-4.32, 6.11, 16.49], [-2.16, 7.64, 16.49], [-2.16, 9.16, 18.65], [-4.32, -1.53, 18.65], [-4.32, 6.11, 20.81], [-2.16, 7.64, 20.81], [-2.16, 9.16, 22.97], [-4.32, -1.53, 22.97], [-4.32, 6.14, 25.1], [-2.16, 7.67, 25.16], [-2.16, 9.14, 27.42], [-4.36, -1.58, 27.35], [-4.33, 6.42, 28.9], [-2.24, 7.74, 29.7], [-8.65, 6.57, 8.36], [-10.81, -4.37, 7.58], [-10.8, -3.08, 9.92], [-8.64, -1.54, 10.04], [-12.96, -6.1, 12.19], [-10.8, -4.56, 12.15], [-10.8, -3.05, 14.33], [0.0, 4.58, 14.33], [0.0, 0.0, 16.49], [-10.8, -4.58, 16.49], [-10.8, -3.05, 18.65], [0.0, 4.58, 18.65], [0.0, 0.0, 20.81], [-10.8, -4.58, 20.81], [-10.8, -3.05, 22.97], [0.0, 4.58, 22.97], [-0.02, -0.0, 25.16], [-10.8, -4.57, 25.15], [-10.74, -2.96, 27.27], [-0.03, 4.52, 27.25], [-0.15, 0.27, 29.51], [-10.69, -4.75, 29.24], [-8.65, 0.46, 8.36], [-10.81, 1.74, 7.58], [-10.8, 3.03, 9.92], [-8.64, 4.57, 10.04], [-12.96, 0.01, 12.19], [-10.8, 1.55, 12.15], [-10.8, 3.05, 14.33], [0.0, 10.69, 14.33], [0.0, 6.11, 16.49], [-10.8, 1.53, 16.49], [-10.8, 3.05, 18.65], [0.0, 10.69, 18.65], [0.0, 6.11, 20.81], [-10.8, 1.53, 20.81], [-10.8, 3.05, 22.97], [0.0, 10.69, 22.97], [-0.02, 6.11, 25.12], [-10.81, 1.52, 25.11], [-10.87, 3.13, 27.21], [-0.05, 10.78, 27.39], [-0.08, 6.47, 28.95], [-10.92, 1.8, 29.45], [-0.56, -0.04, 52.9], [-10.15, 4.05, 52.36], [-2.83, 4.03, 51.61], [-6.49, 6.09, 51.67], [-12.54, 4.04, 51.07], [-9.4, 6.08, 50.5], [-2.43, 6.07, 49.88], [-6.1, 4.05, 49.91], [-11.78, 6.08, 49.2], [-8.4, 4.06, 48.63], [-5.18, 6.08, 47.32], [-1.78, 4.03, 46.69], [-7.51, 6.09, 46.08], [-11.16, 4.0, 45.93], [-4.22, 4.03, 45.42], [-1.06, 10.16, 44.84], [-7.08, 4.09, 44.31], [-10.75, 6.08, 44.15], [-3.51, 6.09, 43.58], [-0.13, -0.05, 42.94], [-9.84, 4.05, 41.67], [-6.44, 6.06, 41.04], [-12.16, 4.06, 40.43], [-2.85, 4.0, 40.29], [-8.88, 6.07, 39.77], [-5.71, 4.05, 39.2], [-11.73, 6.13, 38.66], [-2.45, 6.08, 38.5], [-8.16, 4.05, 37.93], [-4.78, 6.06, 37.29], [-1.56, 3.94, 35.97], [-11.08, 4.08, 35.35], [-3.94, 4.01, 34.84], [-7.56, 6.13, 34.65], [-0.71, 9.93, 34.35], [-10.43, 6.14, 33.28], [-3.47, 6.03, 32.98], [-6.95, 4.2, 32.87], [-12.94, 5.87, 32.19], [-9.14, 4.2, 31.35], [-0.56, 8.11, 52.9], [-10.15, -0.02, 52.36], [-2.83, -0.04, 51.61], [-6.49, 2.01, 51.67], [-12.54, -0.03, 51.07], [-9.4, 2.01, 50.5], [-2.43, 2.0, 49.88], [-6.1, -0.03, 49.91], [-11.78, 2.0, 49.2], [-8.4, -0.02, 48.63], [-5.18, 2.01, 47.32], [-1.78, -0.05, 46.69], [-7.51, 2.02, 46.08], [-11.16, -0.07, 45.93], [-4.22, -0.04, 45.42], [-1.06, 6.09, 44.84], [-7.08, 0.02, 44.31], [-10.75, 2.0, 44.15], [-3.51, 2.01, 43.58], [-0.13, 8.1, 42.94], [-9.84, -0.03, 41.67], [-6.44, 1.99, 41.04], [-12.16, -0.02, 40.43], [-2.85, -0.07, 40.29], [-8.88, 1.99, 39.77], [-5.71, -0.02, 39.2], [-11.73, 2.05, 38.66], [-2.45, 2.0, 38.5], [-8.16, -0.02, 37.93], [-4.78, 1.99, 37.29], [-1.61, -0.0, 36.0], [-11.12, 0.05, 35.38], [-3.95, -0.08, 34.8], [-7.45, 2.13, 34.57], [-0.74, 6.15, 34.18], [-10.46, 1.99, 33.66], [-3.59, 1.98, 33.02], [-7.02, -0.1, 33.05], [-12.88, 2.0, 32.39], [-9.3, -0.17, 31.78], [-0.56, 4.03, 52.9], [-10.15, -4.09, 52.36], [-2.83, 8.11, 51.61], [-6.49, -2.06, 51.67], [-12.54, -4.11, 51.07], [-9.4, -2.06, 50.5], [-2.43, 10.15, 49.88], [-6.1, 8.12, 49.91], [-11.78, -2.07, 49.2], [-8.4, 8.13, 48.63], [-5.18, -2.06, 47.32], [-1.78, 8.1, 46.69], [-7.51, -2.05, 46.08], [-11.16, -4.15, 45.93], [-4.22, 8.1, 45.42], [-1.06, 2.02, 44.84], [-7.08, 8.16, 44.31], [-10.75, -2.07, 44.15], [-3.51, 10.16, 43.58], [-0.13, 4.03, 42.94], [-9.84, -4.1, 41.67], [-6.44, -2.08, 41.04], [-12.16, -4.09, 40.43], [-2.85, 8.07, 40.29], [-8.88, -2.08, 39.77], [-5.71, 8.13, 39.2], [-11.73, -2.02, 38.66], [-2.45, 10.15, 38.5], [-8.16, 8.12, 37.93], [-4.78, -2.08, 37.29], [-1.53, 8.07, 36.09], [-11.24, -4.18, 35.26], [-4.27, 8.12, 34.5], [-7.54, -2.08, 34.81], [-0.76, 1.99, 34.0], [-10.62, -2.12, 33.48], [-3.49, 10.16, 32.94], [-6.52, 8.18, 33.28], [-0.01, 4.1, 32.17], [-9.54, -3.92, 31.64]], "relaxed_positions_A": [[-4.33, 0.46, 8.36], [-6.49, 1.74, 7.58], [-6.48, 3.03, 9.92], [-4.32, 4.57, 10.04], [-8.64, 0.01, 12.19], [-6.48, 1.55, 12.15], [-6.48, 3.05, 14.33], [-8.64, 4.58, 14.33], [-8.64, 0.0, 16.49], [-6.48, 1.53, 16.49], [-6.48, 3.05, 18.65], [-8.64, 4.58, 18.65], [-8.64, 0.0, 20.81], [-6.48, 1.53, 20.81], [-6.48, 3.05, 22.97], [-8.64, 4.58, 22.97], [-8.63, -0.01, 25.14], [-6.46, 1.5, 25.12], [-6.44, 2.96, 27.32], [-8.61, 4.47, 27.15], [-8.66, 0.46, 29.17], [-6.46, 1.83, 29.73], [-4.33, 6.57, 8.36], [-6.49, 7.85, 7.58], [-6.48, 9.14, 9.92], [-4.32, -1.54, 10.04], [-8.64, 6.12, 12.19], [-6.48, 7.66, 12.15], [-6.48, 9.16, 14.33], [-8.64, -1.53, 14.33], [-8.64, 6.11, 16.49], [-6.48, 7.64, 16.49], [-6.48, 9.16, 18.65], [-8.64, -1.53, 18.65], [-8.64, 6.11, 20.81], [-6.48, 7.64, 20.81], [-6.48, 9.16, 22.97], [-8.64, -1.53, 22.97], [-8.61, 6.13, 25.11], [-6.48, 7.68, 25.16], [-6.5, 9.06, 27.45], [-8.56, -1.48, 27.36], [-8.44, 5.94, 29.3], [-6.47, 7.66, 29.76], [-0.01, 0.46, 8.36], [-2.17, 1.74, 7.58], [-2.16, 3.03, 9.92], [-12.96, -1.54, 10.04], [-4.32, 0.01, 12.19], [-2.16, 1.55, 12.15], [-2.16, 3.05, 14.33], [-4.32, 4.58, 14.33], [-4.32, 0.0, 16.49], [-2.16, 1.53, 16.49], [-2.16, 3.05, 18.65], [-4.32, 4.58, 18.65], [-4.32, 0.0, 20.81], [-2.16, 1.53, 20.81], [-2.16, 3.05, 22.97], [-4.32, 4.58, 22.97], [-4.33, -0.05, 25.14], [-2.19, 1.5, 25.11], [-2.18, 2.98, 27.28], [-4.31, 4.53, 27.18], [-4.35, 0.46, 29.01], [-2.24, 1.87, 29.68], [-0.01, 6.57, 8.36], [-2.17, 7.85, 7.58], [-2.16, 9.14, 9.92], [-12.96, 4.57, 10.04], [-4.32, 6.12, 12.19], [-2.16, 7.66, 12.15], [-2.16, 9.16, 14.33], [-4.32, -1.53, 14.33], [-4.32, 6.11, 16.49], [-2.16, 7.64, 16.49], [-2.16, 9.16, 18.65], [-4.32, -1.53, 18.65], [-4.32, 6.11, 20.81], [-2.16, 7.64, 20.81], [-2.16, 9.16, 22.97], [-4.32, -1.53, 22.97], [-4.32, 6.15, 25.1], [-2.15, 7.68, 25.16], [-2.15, 9.16, 27.38], [-4.35, -1.57, 27.34], [-4.32, 6.46, 28.92], [-2.22, 7.81, 29.69], [-8.65, 6.57, 8.36], [-10.81, -4.37, 7.58], [-10.8, -3.08, 9.92], [-8.64, -1.54, 10.04], [-12.96, -6.1, 12.19], [-10.8, -4.56, 12.15], [-10.8, -3.05, 14.33], [0.0, 4.58, 14.33], [0.0, 0.0, 16.49], [-10.8, -4.58, 16.49], [-10.8, -3.05, 18.65], [0.0, 4.58, 18.65], [0.0, 0.0, 20.81], [-10.8, -4.58, 20.81], [-10.8, -3.05, 22.97], [0.0, 4.58, 22.97], [-0.02, 0.02, 25.15], [-10.79, -4.57, 25.15], [-10.72, -2.95, 27.27], [-0.03, 4.52, 27.25], [-0.15, 0.28, 29.48], [-10.68, -4.77, 29.22], [-8.65, 0.46, 8.36], [-10.81, 1.74, 7.58], [-10.8, 3.03, 9.92], [-8.64, 4.57, 10.04], [-12.96, 0.01, 12.19], [-10.8, 1.55, 12.15], [-10.8, 3.05, 14.33], [0.0, 10.69, 14.33], [0.0, 6.11, 16.49], [-10.8, 1.53, 16.49], [-10.8, 3.05, 18.65], [0.0, 10.69, 18.65], [0.0, 6.11, 20.81], [-10.8, 1.53, 20.81], [-10.8, 3.05, 22.97], [0.0, 10.69, 22.97], [-0.01, 6.11, 25.12], [-10.81, 1.52, 25.1], [-10.88, 3.11, 27.19], [-0.05, 10.79, 27.37], [-0.07, 6.53, 28.9], [-10.92, 1.83, 29.45], [-0.53, -0.05, 52.91], [-10.12, 4.05, 52.37], [-2.8, 4.03, 51.62], [-6.46, 6.08, 51.69], [-12.51, 4.03, 51.08], [-9.37, 6.08, 50.51], [-2.4, 6.07, 49.89], [-6.07, 4.04, 49.93], [-11.75, 6.07, 49.21], [-8.37, 4.05, 48.64], [-5.15, 6.08, 47.33], [-1.75, 4.02, 46.7], [-7.48, 6.09, 46.09], [-11.13, 3.99, 45.95], [-4.2, 4.02, 45.43], [-1.03, 10.16, 44.85], [-7.05, 4.08, 44.32], [-10.72, 6.07, 44.16], [-3.48, 6.08, 43.59], [-0.1, -0.05, 42.95], [-9.81, 4.04, 41.68], [-6.41, 6.05, 41.05], [-12.13, 4.05, 40.45], [-2.83, 3.99, 40.3], [-8.85, 6.06, 39.79], [-5.68, 4.05, 39.21], [-11.7, 6.12, 38.67], [-2.42, 6.07, 38.51], [-8.13, 4.04, 37.95], [-4.75, 6.06, 37.31], [-1.55, 3.93, 36.01], [-11.08, 4.03, 35.38], [-3.95, 4.01, 34.9], [-7.62, 6.11, 34.69], [-0.7, 9.93, 34.41], [-10.42, 6.14, 33.23], [-3.49, 6.03, 33.02], [-6.96, 4.18, 32.91], [-12.93, 5.86, 32.17], [-9.13, 4.22, 31.37], [-0.53, 8.1, 52.91], [-10.12, -0.03, 52.37], [-2.8, -0.05, 51.62], [-6.46, 2.0, 51.69], [-12.51, -0.04, 51.08], [-9.37, 2.0, 50.51], [-2.4, 1.99, 49.89], [-6.07, -0.03, 49.93], [-11.75, 2.0, 49.21], [-8.37, -0.02, 48.64], [-5.15, 2.0, 47.33], [-1.75, -0.05, 46.7], [-7.48, 2.01, 46.09], [-11.13, -0.08, 45.95], [-4.2, -0.05, 45.43], [-1.03, 6.08, 44.85], [-7.05, 0.01, 44.32], [-10.72, 2.0, 44.16], [-3.48, 2.01, 43.59], [-0.1, 8.09, 42.95], [-9.81, -0.03, 41.68], [-6.41, 1.98, 41.05], [-12.13, -0.02, 40.45], [-2.83, -0.08, 40.3], [-8.85, 1.99, 39.79], [-5.68, -0.03, 39.21], [-11.7, 2.05, 38.67], [-2.42, 2.0, 38.51], [-8.13, -0.03, 37.95], [-4.75, 1.98, 37.31], [-1.56, -0.04, 36.06], [-11.15, -0.02, 35.43], [-3.91, -0.1, 34.87], [-7.49, 2.13, 34.62], [-0.77, 6.16, 34.26], [-10.51, 1.96, 33.73], [-3.56, 1.97, 33.11], [-7.02, -0.09, 33.07], [-12.9, 1.96, 32.45], [-9.25, -0.22, 31.74], [-0.53, 4.03, 52.91], [-10.12, -4.1, 52.37], [-2.8, 8.1, 51.62], [-6.46, -2.07, 51.69], [-12.51, -4.11, 51.08], [-9.37, -2.07, 50.51], [-2.4, 10.14, 49.89], [-6.07, 8.11, 49.93], [-11.75, -2.08, 49.21], [-8.37, 8.12, 48.64], [-5.15, -2.07, 47.33], [-1.75, 8.09, 46.7], [-7.48, -2.06, 46.09], [-11.13, -4.15, 45.95], [-4.2, 8.1, 45.43], [-1.03, 2.01, 44.85], [-7.05, 8.16, 44.32], [-10.72, -2.08, 44.16], [-3.48, 10.15, 43.59], [-0.1, 4.02, 42.95], [-9.81, -4.11, 41.68], [-6.41, -2.09, 41.05], [-12.13, -4.1, 40.45], [-2.83, 8.07, 40.3], [-8.85, -2.09, 39.79], [-5.68, 8.12, 39.21], [-11.7, -2.03, 38.67], [-2.42, 10.14, 38.51], [-8.13, 8.12, 37.95], [-4.75, -2.09, 37.31], [-1.56, 8.07, 36.11], [-11.23, -4.18, 35.29], [-4.35, 8.12, 34.51], [-7.57, -2.05, 34.87], [-0.74, 2.02, 34.02], [-10.59, -2.14, 33.54], [-3.49, 10.15, 32.98], [-6.6, 8.19, 33.31], [0.01, 4.06, 32.24], [-9.57, -3.95, 31.65]], "largest_force_eV_per_A": 0.016}, "run_times": ["structure search with the learned potential PET-MAD and D3 (252 atoms): 333 s on 16 vCPUs (Intel Xeon).", "r²SCAN+rVV10 potentials and edges of a bulk crystal in our DFT code, 2 runs (2 to 10 atoms): 4 to 6 s each on 16 vCPUs (AMD EPYC).", "HSE06 band edges of a bulk crystal in our DFT code, 2 runs (2 to 10 atoms): 8 to 19 s each on 16 vCPUs (AMD EPYC).", "r²SCAN+rVV10 relaxation of a slab in our DFT code (252 atoms): 987 s on 60 vCPUs (Intel Xeon).", "r²SCAN+rVV10 single point of a slab in our DFT code (252 atoms): 247 s on 60 vCPUs (AMD EPYC).", "r²SCAN+rVV10 relaxation of a slab in our DFT code, 2 runs (120 to 132 atoms): 116 to 322 s each on 16 vCPUs (AMD EPYC).", "r²SCAN+rVV10 single point of a slab in our DFT code, 2 runs (120 to 132 atoms): 139 to 141 s each on 16 vCPUs (AMD EPYC).", "r²SCAN+rVV10 relaxation of a slab in our DFT code, with no result as it stopped with an error, 2 runs: 383 to 385 s each on 16 vCPUs (AMD EPYC).", "r²SCAN+rVV10 single point of a slab in our DFT code, with no result as it stopped with an error, 2 runs: 442 to 464 s each on 16 vCPUs (Intel Xeon)."]}